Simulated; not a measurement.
{"series": "The (111) films of CoSi2 (fluorite) with both faces ending in Si that, as cut, lies 0.77 Å above the next layer, of Co, with Cl on the upper face", "what_changes": "the thickness", "about": "These values are gathered from the members' own records, and the series may have further members that aren't given here. A pair of members is compared in the methods that have both. The methods disagree on it if two put it in opposite orders, each by more than any stated margin, and it's otherwise too close to tell if one is within that margin. Signs are counted likewise. A percentage is null where the mean size is within the margin. Agreement between methods doesn't show that they're right.", "quantities": [{"quantity": "the ballistic conductance per area along [10-1], in 1/(fΩ m²)", "methods_and_checks": ["Plane-wave DFT in VASP, for perfect, free-standing cuts through the crystal, relaxed in r²SCAN, and scaled to each other method's lattice. The cover has one atom in each repeat of the bare film, or 8.2 per nm². It's perfectly ordered, so it changes the bands but scatters nothing. Its atoms lie 3.8 Å apart, in rows that are 3.3 Å apart and run at 60° to [10-1] and 30° to [1-21]. Sizes are nominal. The ballistic conductance counts the open channels at 300 K, and isn't a resistivity. It hasn't been checked against measurements."], "members": [{"member": "0.61 nm, of Co2ClSi4", "r²SCAN": 0.519, "PBEsol": 0.509, "RPBE": 0.508}, {"member": "1.23 nm, of Co4ClSi8", "r²SCAN": 0.71, "PBEsol": 0.719, "RPBE": 0.699}], "agreement": {"margin": 0.02, "all methods": {"on_each_member's_sign": {"agree": 2, "disagree": 0}, "on_each_pair's_order": {"agree": 1, "disagree": 0}}, "PBEsol against r²SCAN": {"on_each_member's_sign": {"agree": 2, "disagree": 0}, "on_each_pair's_order": {"agree": 1, "disagree": 0}, "mean_difference": -0.0005, "mean_absolute_difference_as_percent_of_the_mean_size": 1.5, "mean_absolute_difference_in_changes_between_members_as_percent_of_their_mean_size": 9.9}, "RPBE against r²SCAN": {"on_each_member's_sign": {"agree": 2, "disagree": 0}, "on_each_pair's_order": {"agree": 1, "disagree": 0}, "mean_difference": -0.011, "mean_absolute_difference_as_percent_of_the_mean_size": 1.8, "mean_absolute_difference_in_changes_between_members_as_percent_of_their_mean_size": 0.0}}}, {"quantity": "the ballistic conductance per area along [1-21], in 1/(fΩ m²)", "methods_and_checks": ["Plane-wave DFT in VASP, for perfect, free-standing cuts through the crystal, relaxed in r²SCAN, and scaled to each other method's lattice. The cover has one atom in each repeat of the bare film, or 8.2 per nm². It's perfectly ordered, so it changes the bands but scatters nothing. Its atoms lie 3.8 Å apart, in rows that are 3.3 Å apart and run at 60° to [10-1] and 30° to [1-21]. Sizes are nominal. The ballistic conductance counts the open channels at 300 K, and isn't a resistivity. It hasn't been checked against measurements."], "members": [{"member": "0.61 nm, of Co2ClSi4", "r²SCAN": 0.543, "PBEsol": 0.537, "RPBE": 0.535}, {"member": "1.23 nm, of Co4ClSi8", "r²SCAN": 0.704, "PBEsol": 0.713, "RPBE": 0.695}], "agreement": {"margin": 0.02, "all methods": {"on_each_member's_sign": {"agree": 2, "disagree": 0}, "on_each_pair's_order": {"agree": 1, "disagree": 0}}, "PBEsol against r²SCAN": {"on_each_member's_sign": {"agree": 2, "disagree": 0}, "on_each_pair's_order": {"agree": 1, "disagree": 0}, "mean_difference": 0.0015, "mean_absolute_difference_as_percent_of_the_mean_size": 1.2, "mean_absolute_difference_in_changes_between_members_as_percent_of_their_mean_size": 9.3}, "RPBE against r²SCAN": {"on_each_member's_sign": {"agree": 2, "disagree": 0}, "on_each_pair's_order": {"agree": 1, "disagree": 0}, "mean_difference": -0.0085, "mean_absolute_difference_as_percent_of_the_mean_size": 1.4, "mean_absolute_difference_in_changes_between_members_as_percent_of_their_mean_size": 0.6}}}, {"quantity": "the adsorption energy over half a molecule, in eV", "methods_and_checks": ["Plane-wave DFT in VASP, for perfect, free-standing cuts through the crystal, relaxed in r²SCAN, and scaled to each other method's lattice. The cover has one atom in each repeat of the bare film, or 8.2 per nm². It's perfectly ordered, so it changes the bands but scatters nothing. Its atoms lie 3.8 Å apart, in rows that are 3.3 Å apart and run at 60° to [10-1] and 30° to [1-21]. Sizes are nominal. The ballistic conductance counts the open channels at 300 K, and isn't a resistivity. It hasn't been checked against measurements."], "members": [{"member": "0.61 nm, of Co2ClSi4", "r²SCAN": -1.94, "PBEsol": -1.84, "RPBE": -1.47}, {"member": "1.23 nm, of Co4ClSi8", "r²SCAN": -1.96, "PBEsol": -1.82, "RPBE": -1.61}], "agreement": {"margin": 0.03, "all methods": {"on_each_member's_sign": {"agree": 2, "disagree": 0}, "on_each_pair's_order": {"agree": 0, "disagree": 0, "too_close_to_tell": 1}}, "PBEsol against r²SCAN": {"on_each_member's_sign": {"agree": 2, "disagree": 0}, "on_each_pair's_order": {"agree": 0, "disagree": 0, "too_close_to_tell": 1}, "mean_difference": 0.12, "mean_absolute_difference_as_percent_of_the_mean_size": 6.2, "mean_absolute_difference_in_changes_between_members_as_percent_of_their_mean_size": null}, "RPBE against r²SCAN": {"on_each_member's_sign": {"agree": 2, "disagree": 0}, "on_each_pair's_order": {"agree": 0, "disagree": 0, "too_close_to_tell": 1}, "mean_difference": 0.41, "mean_absolute_difference_as_percent_of_the_mean_size": 21.0, "mean_absolute_difference_in_changes_between_members_as_percent_of_their_mean_size": null}}}]}